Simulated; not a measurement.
{"subject": "Diffusion of the Co interstitial along the Σ11 (113)[1-10] symmetric tilt boundary of CoSi2 (fluorite)", "series": ["Interstitials diffusing along the Σ11 (113)[1-10] symmetric tilt boundary of CoSi2 (fluorite), in which the moving element changes", "Diffusion of the Co interstitial along grain boundaries of CoSi2 (fluorite), in which the boundary changes"], "method": "Plane-wave PAW r²SCAN, at a cutoff of 510 eV, with no spin–orbit coupling, zero-point energy, tunnelling or entropy. The periodic cell has 180 sites and one defect, 8.4 Å from its images. Its size is fixed, as are the atoms at its second boundary, 12.1 Å away. The perfect crystal's cell has 96 sites, and meshes that are about as dense. A learned potential proposed the defect's forms and the hops between them, some of several atoms at once, within about 4.5 Å of the boundary. An optimiser of ours then relaxed on r²SCAN's forces the forms that might be lowest, and the forms and saddles of the lowest routes, aiming at 0.03 eV/Å, on 4 k-points and with a Gaussian smearing of 0.25 eV. Those runs had no spin. Hops in which atoms pass from site to site in a ring round the cell, or that take an antisite about half its width from the rest of the defect, were left out. Each relaxed hop was traced from end to end, in steps that move no atom by more than about 1 Å, so a short one may have no points but its ends and its top. No frequencies were calculated. Each energy is a single point on 25 k-points, with a search for lower electronic states, extrapolated from a smearing of 0.15 eV. There the program solves a few k-points and interpolates to the rest, and the search's trials take a coarser mesh. The other methods are such single points on r²SCAN's deciding structures, on 25 k-points, scaled to their own volume of CoSi2: PBEsol (390 eV, lengths × 0.9993) and RPBE (390 eV, lengths × 1.0144). Lengths, charges and moments are r²SCAN's. A route is a chain of hops that carries the defect on without end, at least partly along the named direction, and its migration barrier is its highest point over that defect's lowest form. Forms with Co on the other element's site, beside an extra atom of that, were sought too, and a barrier counts from one if it's lowest. Hops to them weren't sought systematically, though any that turned up count, and that atom wasn't followed away. The clean boundary has the crystal's composition, and a strongly bound defect may mean that a real one doesn't. Each migration barrier counts from the lowest state in its own cell, so where the boundary binds the mover it can have a higher one than the crystal and still carry more.", "known_errors": "In random cases without a gap, a second search, twice as hard and on another potential, changed the easiest direction's value by 0.03 eV on average (2% of the mean value), and by over 0.1 eV in 4 of 32, and the other direction's by 0.02 eV on average (1% of the mean value), and by over 0.1 eV in 3 of 32. In tests, mostly of metals' grain boundaries, a new search in a cell of about twice the area changed the easiest direction's value by 0.15 eV on average (8% of the mean value), and by over 0.1 eV in 7 of 12, and the other direction's by 0.13 eV on average (6% of the mean value), and by over 0.1 eV in 3 of 11. One ordered boundary or interface at 0 K isn't a real one, which is more disordered and has many routes. ", "lab_check": "Too few measurements could be compared to pass or fail our migration barriers in conducting compounds. The mean error of r²SCAN was 1.56 eV for 3 loosely measured activation energies of guests in films of TiN (205% of their size, with all of ours too high). Such measurements disagree widely, and a film may have open gaps between its grains.", "clean_boundary": {"method": "r²SCAN", "crystal": "fluorite", "sigma": 11, "disorientation_deg": 50.48, "energy_J_m2": 1.024, "excess_volume_A": 0.06, "roomiest_hole_radius_A": 2.29, "roomiest_hole_radius_in_the_bulk_A": 2.3, "repeat_in_coincidence_cells": 2, "found_by": "A search of 2,272 trials on interatomic potentials, ranked by the learned PET-MAD, varied the grains' slide, the boundary's number of atoms and its repeat, at the crystal's composition. r²SCAN relaxed the lowest candidates, and this is the lowest of those that ended soundly, or the simplest that ties with it."}, "doubts": ["Some of these results are doubtful; see the notes after them."], "in_the_perfect_crystal": [{"defect": "the Co interstitial", "searched": {"PET-OMAT": {"starts": 148, "forms": 12, "paths": 334}, "r²SCAN": {"forms": 8, "paths": 1}}, "forms": [{"form": "A", "atoms_between_sites": ["Co"], "Co_atom_farthest_off_a_site": {"neighbours_A": {"Si": [2.41, 2.41, 2.41, 2.41, 2.41, 2.41, 2.41, 2.42], "Co": [2.58, 2.58, 2.58, 2.58, 2.58, 2.58]}, "next_atom_beyond_those_A": 4.4, "Voronoi_volume_A3": 10.1, "from_the_nearest_Co_site_A": 2.66, "Bader_charge_e": -0.16}, "host_atoms_well_off_their_sites": 1, "over_the_lowest_form_eV": {"r²SCAN": 0.0}}, {"form": "B", "atoms_between_sites": ["Co", "Co"], "Co_atom_farthest_off_a_site": {"neighbours_A": {"Si": [2.4, 2.4, 2.41, 2.42, 2.42, 2.43, 2.44, 2.49], "Co": [2.55, 2.57, 2.57, 2.58, 2.59, 2.59]}, "next_atom_beyond_those_A": 4.31, "Voronoi_volume_A3": 10.2, "from_the_nearest_Co_site_A": 2.64, "Bader_charge_e": -0.15}, "host_atoms_well_off_their_sites": 2, "over_the_lowest_form_eV": {"r²SCAN": 1.27}}, {"form": "C", "atoms_between_sites": ["Co", "Co"], "Co_atom_farthest_off_a_site": {"neighbours_A": {"Si": [2.33, 2.34, 2.35, 2.36, 2.44, 2.44, 2.45, 2.45], "Co": [2.57, 2.58, 2.59, 2.61, 2.63]}, "next_atom_beyond_those_A": 3.69, "Voronoi_volume_A3": 10.4, "from_the_nearest_Co_site_A": 2.6, "Bader_charge_e": -0.3}, "host_atoms_well_off_their_sites": 2, "over_the_lowest_form_eV": {"r²SCAN": 1.5}}, {"form": "D", "atoms_between_sites": ["Co", "Co"], "Co_atom_farthest_off_a_site": {"neighbours_A": {"Si": [2.39, 2.39, 2.4, 2.4, 2.41, 2.41, 2.41, 2.41], "Co": [2.58, 2.58, 2.6, 2.6, 2.61, 2.61]}, "next_atom_beyond_those_A": 3.88, "Voronoi_volume_A3": 10.1, "from_the_nearest_Co_site_A": 2.65, "Bader_charge_e": -0.2}, "host_atoms_well_off_their_sites": 2, "over_the_lowest_form_eV": {"r²SCAN": 1.66}}, {"form": "E", "atoms_between_sites": ["Co", "Co"], "Co_atom_farthest_off_a_site": {"neighbours_A": {"Si": [2.27, 2.27, 2.27, 2.27, 2.57, 2.57, 2.57, 2.57], "Co": [2.6, 2.6, 2.6, 2.6, 2.9]}, "next_atom_beyond_those_A": 4.25, "Voronoi_volume_A3": 10.9, "from_the_nearest_Co_site_A": 2.39, "Bader_charge_e": -0.37}, "host_atoms_well_off_their_sites": 2, "over_the_lowest_form_eV": {"r²SCAN": 1.71}}, {"form": "F", "atoms_between_sites": ["Co", "Co"], "Co_atom_farthest_off_a_site": {"neighbours_A": {"Si": [2.4, 2.4, 2.4, 2.4, 2.41, 2.41, 2.41, 2.41], "Co": [2.58, 2.59, 2.6, 2.6, 2.6, 2.6]}, "next_atom_beyond_those_A": 4.39, "Voronoi_volume_A3": 10.1, "from_the_nearest_Co_site_A": 2.66, "Bader_charge_e": -0.18}, "host_atoms_well_off_their_sites": 2, "over_the_lowest_form_eV": {"r²SCAN": 1.82}}, {"form": "G", "atoms_between_sites": ["Co", "Co", "Co"], "Co_atom_farthest_off_a_site": {"neighbours_A": {"Si": [2.31, 2.32, 2.35, 2.35, 2.39, 2.39, 2.4, 2.4], "Co": [2.58, 2.58, 2.59, 2.59]}, "next_atom_beyond_those_A": 3.7, "Voronoi_volume_A3": 10.2, "from_the_nearest_Co_site_A": 2.65, "Bader_charge_e": -0.4}, "host_atoms_well_off_their_sites": 3, "over_the_lowest_form_eV": {"r²SCAN": 2.73}}, {"form": "H", "atoms_between_sites": ["Co", "Co", "Co"], "Co_atom_farthest_off_a_site": {"neighbours_A": {"Si": [2.34, 2.36, 2.38, 2.42, 2.43, 2.43, 2.44, 2.46], "Co": [2.54, 2.56, 2.56, 2.58, 2.72]}, "next_atom_beyond_those_A": 4.25, "Voronoi_volume_A3": 10.4, "from_the_nearest_Co_site_A": 2.59, "Bader_charge_e": -0.25}, "host_atoms_well_off_their_sites": 3, "over_the_lowest_form_eV": {"r²SCAN": 2.85}}], "main_hops": [{"hop": 1, "between_forms": ["A", "E"], "atoms_that_move_A": [["Co", 2.47]], "Co_at_the_top": {"neighbours_A": {"Si": [2.17, 2.17, 2.17, 2.17]}, "next_atom_beyond_those_A": 2.92, "Voronoi_volume_A3": 13.6, "Bader_charge_e": -0.78}, "top_over_its_two_ends_eV": {"r²SCAN": [2.7, 0.99]}, "top_over_the_lowest_form_eV": {"r²SCAN": 2.7}}], "lowest_route_in_any_direction": {"hops_in_a_repeat": 2, "repeat_A": 5.32, "highest_hop": 1, "migration_barrier_eV": {"r²SCAN": 2.7, "PBEsol": 2.58, "RPBE": 2.33}}}], "at_the_boundary": [{"defect": "the Co interstitial", "searched": {"PET-OMAT": {"starts": 345, "forms": 82, "paths": 1080}, "r²SCAN": {"forms": 31, "paths": 14, "further_tops_looked_at": 59}}, "forms": [{"form": "A", "atoms_between_sites": ["Co", "Co"], "Co_atom_farthest_off_a_site": {"height_A": 1.3, "neighbours_A": {"Si": [2.3, 2.3, 2.33, 2.35, 2.39, 2.43, 2.43], "Co": [2.57, 2.62, 2.64, 2.73, 2.77]}, "next_atom_beyond_those_A": 3.47, "Voronoi_volume_A3": 11.1, "from_the_nearest_Co_site_A": 2.56}, "host_atoms_well_off_their_sites": 2, "over_the_lowest_form_eV": {"r²SCAN": 0.0}}, {"form": "B", "atoms_between_sites": ["Co"], "Co_atom_farthest_off_a_site": {"height_A": 1.28, "neighbours_A": {"Si": [2.29, 2.31, 2.32, 2.41, 2.42, 2.43, 2.43], "Co": [2.6, 2.63, 2.65, 2.76, 2.76]}, "next_atom_beyond_those_A": 3.42, "Voronoi_volume_A3": 11.3, "from_the_nearest_Co_site_A": 2.57}, "host_atoms_well_off_their_sites": 1, "over_the_lowest_form_eV": {"r²SCAN": 0.0}}, {"form": "C", "atoms_between_sites": ["Co"], "Co_atom_farthest_off_a_site": {"height_A": 1.26, "neighbours_A": {"Si": [2.27, 2.3, 2.31, 2.37, 2.37, 2.41, 2.52], "Co": [2.51, 2.59, 2.63, 2.66, 2.77, 2.82]}, "next_atom_beyond_those_A": 3.46, "Voronoi_volume_A3": 10.5, "from_the_nearest_Co_site_A": 2.47, "moment_muB": 0.78}, "host_atoms_well_off_their_sites": 1, "over_the_lowest_form_eV": {"r²SCAN": 0.08}}, {"form": "D", "atoms_between_sites": ["Co", "Co", "Co"], "Co_atom_farthest_off_a_site": {"height_A": 1.21, "neighbours_A": {"Si": [2.28, 2.31, 2.32, 2.42, 2.42, 2.42, 2.43], "Co": [2.59, 2.64, 2.65, 2.78, 2.78]}, "next_atom_beyond_those_A": 3.44, "Voronoi_volume_A3": 11.3, "from_the_nearest_Co_site_A": 2.5}, "host_atoms_well_off_their_sites": 3, "over_the_lowest_form_eV": {"r²SCAN": 0.09}}, {"form": "E", "atoms_between_sites": ["Co", "Co"], "Co_atom_farthest_off_a_site": {"height_A": 1.3, "neighbours_A": {"Si": [2.27, 2.31, 2.33, 2.34, 2.41, 2.42, 2.45], "Co": [2.57, 2.63, 2.63, 2.73, 2.8]}, "next_atom_beyond_those_A": 3.48, "Voronoi_volume_A3": 11.1, "from_the_nearest_Co_site_A": 2.56}, "host_atoms_well_off_their_sites": 2, "over_the_lowest_form_eV": {"r²SCAN": 0.11}}, {"form": "F", "atoms_between_sites": ["Co", "Co"], "Co_atom_farthest_off_a_site": {"height_A": 1.31, "neighbours_A": {"Si": [2.28, 2.32, 2.32, 2.36, 2.4, 2.42, 2.44], "Co": [2.57, 2.62, 2.65, 2.79, 2.8]}, "next_atom_beyond_those_A": 3.46, "Voronoi_volume_A3": 11.3, "from_the_nearest_Co_site_A": 2.57}, "host_atoms_well_off_their_sites": 2, "over_the_lowest_form_eV": {"r²SCAN": 0.13}}, {"form": "G", "atoms_between_sites": ["Co", "Co", "Co"], "Co_atom_farthest_off_a_site": {"height_A": 1.33, "neighbours_A": {"Si": [2.28, 2.31, 2.34, 2.34, 2.37, 2.39, 2.45], "Co": [2.55, 2.62, 2.63, 2.78, 2.79]}, "next_atom_beyond_those_A": 3.44, "Voronoi_volume_A3": 11.1, "from_the_nearest_Co_site_A": 2.56}, "host_atoms_well_off_their_sites": 3, "over_the_lowest_form_eV": {"r²SCAN": 0.14}}, {"form": "H", "atoms_between_sites": ["Co", "Co"], "Co_atom_farthest_off_a_site": {"height_A": 4.45, "neighbours_A": {"Si": [2.35, 2.35, 2.41, 2.41, 2.42, 2.42, 2.47, 2.48], "Co": [2.57, 2.6, 2.6, 2.62, 2.62, 2.63]}, "next_atom_beyond_those_A": 3.73, "Voronoi_volume_A3": 10.2, "from_the_nearest_Co_site_A": 2.64}, "host_atoms_well_off_their_sites": 2, "over_the_lowest_form_eV": {"r²SCAN": 0.17}}, {"form": "I", "atoms_between_sites": ["Co"], "Co_atom_farthest_off_a_site": {"height_A": 1.24, "neighbours_A": {"Si": [2.28, 2.33, 2.33, 2.37, 2.38, 2.41, 2.45], "Co": [2.54, 2.61, 2.64, 2.83, 2.89]}, "next_atom_beyond_those_A": 3.32, "Voronoi_volume_A3": 11.4, "from_the_nearest_Co_site_A": 2.49, "moment_muB": 0.6}, "host_atoms_well_off_their_sites": 1, "over_the_lowest_form_eV": {"r²SCAN": 0.2}}, {"form": "J", "atoms_between_sites": ["Co", "Co"], "Co_atom_farthest_off_a_site": {"height_A": 1.25, "neighbours_A": {"Si": [2.29, 2.3, 2.34, 2.35, 2.37, 2.4, 2.45], "Co": [2.54, 2.63, 2.64, 2.76, 2.81]}, "next_atom_beyond_those_A": 3.44, "Voronoi_volume_A3": 11.1, "from_the_nearest_Co_site_A": 2.46}, "host_atoms_well_off_their_sites": 2, "over_the_lowest_form_eV": {"r²SCAN": 0.25}}, {"form": "K", "atoms_between_sites": ["Co"], "Co_atom_farthest_off_a_site": {"height_A": 3.05, "neighbours_A": {"Si": [2.25, 2.28, 2.31, 2.31, 2.35, 2.46, 2.48, 2.68], "Co": [2.53, 2.55, 2.55, 2.61, 2.61]}, "next_atom_beyond_those_A": 3.43, "Voronoi_volume_A3": 10.0, "from_the_nearest_Co_site_A": 2.54}, "host_atoms_well_off_their_sites": 1, "over_the_lowest_form_eV": {"r²SCAN": 0.36}}, {"form": "L", "atoms_between_sites": ["Co", "Co"], "Co_atom_farthest_off_a_site": {"height_A": 3.05, "neighbours_A": {"Si": [2.26, 2.27, 2.3, 2.31, 2.33, 2.54, 2.55, 2.65], "Co": [2.52, 2.54, 2.54, 2.59, 2.6]}, "next_atom_beyond_those_A": 3.41, "Voronoi_volume_A3": 10.0, "from_the_nearest_Co_site_A": 2.55}, "host_atoms_well_off_their_sites": 2, "over_the_lowest_form_eV": {"r²SCAN": 0.42}}, {"form": "M", "antisites": ["Co on Si"], "atoms_between_sites": ["Co", "Si"], "Co_atom_farthest_off_a_site": {"height_A": 1.26, "neighbours_A": {"Si": [2.31, 2.32, 2.33, 2.36, 2.38, 2.4, 2.43], "Co": [2.55, 2.6, 2.62, 2.69, 2.79]}, "next_atom_beyond_those_A": 3.44, "Voronoi_volume_A3": 11.1, "from_the_nearest_Co_site_A": 2.47}, "host_atoms_well_off_their_sites": 3, "over_the_lowest_form_eV": {"r²SCAN": 1.45}}, {"form": "N", "atoms_between_sites": ["Co", "Co", "Co", "Si", "Si"], "Co_atom_farthest_off_a_site": {"height_A": 1.06, "neighbours_A": {"Si": [2.26, 2.36, 2.38, 2.39, 2.48, 2.56, 2.56], "Co": [2.65, 2.65, 2.68, 2.81, 2.84]}, "next_atom_beyond_those_A": 3.11, "Voronoi_volume_A3": 11.9, "from_the_nearest_Co_site_A": 2.62}, "host_atoms_well_off_their_sites": 3, "over_the_lowest_form_eV": {"r²SCAN": 1.99}}, {"form": "O", "atoms_between_sites": ["Co", "Co", "Si"], "Co_atom_farthest_off_a_site": {"height_A": 1.29, "neighbours_A": {"Si": [2.32, 2.33, 2.35, 2.37, 2.39, 2.4, 2.44], "Co": [2.56, 2.56, 2.59, 2.6, 2.76]}, "next_atom_beyond_those_A": 3.56, "Voronoi_volume_A3": 11.0, "from_the_nearest_Co_site_A": 2.43, "moment_muB": 0.37}, "host_atoms_well_off_their_sites": 2, "over_the_lowest_form_eV": {"r²SCAN": 2.31}}], "main_hops": [{"hop": 1, "between_forms": ["B", "I"], "atoms_that_move_A": [["Co", 2.53]], "Co_at_the_top": {"height_A": 0.09, "neighbours_A": {"Si": [2.17, 2.26, 2.34, 2.35], "Co": [2.45, 2.47]}, "next_atom_beyond_those_A": 2.89, "Voronoi_volume_A3": 12.9, "moment_muB": 0.99}, "top_over_its_two_ends_eV": {"r²SCAN": [1.43, 1.24]}, "top_over_the_lowest_form_eV": {"r²SCAN": 1.44}}, {"hop": 2, "between_forms": ["N", "I"], "atoms_that_move_A": [["Co", 1.82], ["Co", 1.14], ["Si", 0.83]], "Co_at_the_top": {"height_A": 0.07, "neighbours_A": {"Si": [2.17, 2.19, 2.37, 2.45], "Co": [2.24, 2.54]}, "next_atom_beyond_those_A": 2.74, "Voronoi_volume_A3": 12.7}, "top_over_its_two_ends_eV": {"r²SCAN": [0.03, 1.82]}, "top_over_the_lowest_form_eV": {"r²SCAN": 2.02}}, {"hop": 3, "between_forms": ["N", "E"], "atoms_that_move_A": [["Co", 1.95], ["Co", 1.45], ["Si", 0.9]], "Co_at_the_top": {"height_A": 0.05, "neighbours_A": {"Si": [2.17, 2.19, 2.34, 2.51, 2.71], "Co": [2.23, 2.57]}, "next_atom_beyond_those_A": 2.79, "Voronoi_volume_A3": 12.6}, "top_over_its_two_ends_eV": {"r²SCAN": [0.13, 2.01]}, "top_over_the_lowest_form_eV": {"r²SCAN": 2.12}}, {"hop": 4, "between_forms": ["E", "F"], "atoms_that_move_A": [["Co", 2.9], ["Co", 2.88]], "Co_at_the_top": {"height_A": 0.03, "neighbours_A": {"Co": [2.11], "Si": [2.17, 2.19, 2.35]}, "next_atom_beyond_those_A": 2.65, "Voronoi_volume_A3": 13.1, "moment_muB": -0.33}, "top_over_its_two_ends_eV": {"r²SCAN": [2.04, 2.02]}, "top_over_the_lowest_form_eV": {"r²SCAN": 2.15}}, {"hop": 5, "between_forms": ["L", "O"], "atoms_that_move_A": [["Co", 2.1], ["Si", 0.88]], "Co_at_the_top": {"height_A": 1.79, "neighbours_A": {"Si": [2.04, 2.14, 2.17, 2.23], "Co": [2.26]}, "next_atom_beyond_those_A": 2.6, "Voronoi_volume_A3": 11.6, "moment_muB": 0.41}, "top_over_its_two_ends_eV": {"r²SCAN": [1.96, 0.07]}, "top_over_the_lowest_form_eV": {"r²SCAN": 2.38}}, {"hop": 6, "between_forms": ["I", "C"], "atoms_that_move_A": [["Co", 2.91], ["Co", 2.88]], "Co_at_the_top": {"height_A": 0.18, "neighbours_A": {"Si": [2.17, 2.22, 2.39, 2.51, 2.52, 2.67], "Co": [2.19]}, "next_atom_beyond_those_A": 2.89, "Voronoi_volume_A3": 12.6, "moment_muB": 0.58}, "top_over_its_two_ends_eV": {"r²SCAN": [2.32, 2.44]}, "top_over_the_lowest_form_eV": {"r²SCAN": 2.52}}, {"hop": 7, "between_forms": ["O", "C"], "atoms_that_move_A": [["Co", 2.38], ["Si", 0.83]], "Co_at_the_top": {"height_A": 1.36, "neighbours_A": {"Si": [2.05, 2.18, 2.31, 2.35, 2.39], "Co": [2.17]}, "next_atom_beyond_those_A": 2.75, "Voronoi_volume_A3": 12.4}, "top_over_its_two_ends_eV": {"r²SCAN": [0.28, 2.51]}, "top_over_the_lowest_form_eV": {"r²SCAN": 2.59}}, {"hop": 8, "between_forms": ["M", "F"], "atoms_that_move_A": [["Co", 2.61], ["Co", 2.36], ["Si", 1.86]], "Co_at_the_top": {"height_A": 1.94, "neighbours_A": {"Si": [2.12, 2.19, 2.24, 2.32, 2.45, 2.59], "Co": [2.34, 2.47]}, "next_atom_beyond_those_A": 2.87, "Voronoi_volume_A3": 11.5}, "top_over_its_two_ends_eV": {"r²SCAN": [1.5, 2.83]}, "top_over_the_lowest_form_eV": {"r²SCAN": 2.96}}], "lowest_route_along_[1-10]": {"hops_in_a_repeat": 5, "repeat_A": {"[1-10]": 7.52, "[33-2]": 0.0}, "highest_hop": 4, "migration_barrier_eV": {"r²SCAN": 2.15, "PBEsol": 2.18, "RPBE": 1.89}}, "lowest_route_along_[33-2]": {"highest_hop": 8, "migration_barrier_eV": {"r²SCAN": 2.96, "PBEsol": 2.82, "RPBE": 2.49}}}], "result": {"in the perfect crystal": {"migration_barrier_eV": {"r²SCAN": 2.7, "PBEsol": 2.58, "RPBE": 2.33}}, "along [1-10]": {"migration_barrier_eV": {"r²SCAN": 2.15, "PBEsol": 2.18, "RPBE": 1.89}}, "along [33-2]": {"migration_barrier_eV": {"r²SCAN": 2.96, "PBEsol": 2.82, "RPBE": 2.49}}, "segregation_energy_eV_negative_if_bound": {"r²SCAN": 0.22, "PBEsol": 0.13, "RPBE": 0.06}, "easiest_top_over_the_lowest_state_in_the_perfect_crystal_eV": {"r²SCAN": 2.38, "PBEsol": 2.31, "RPBE": 1.96}, "easiest_direction_less_the_perfect_crystal_eV": {"r²SCAN": -0.54, "PBEsol": -0.4, "RPBE": -0.44}, "agreement": "The methods agree on the sign. In r²SCAN, PBEsol and RPBE the migration barrier is lower along the boundary. They span 0.14 eV, or 26% of the largest.", "with_the_segregation_energy_counted": {"about": "That difference plus the segregation energy is the change in the activation energy of the flux that this defect carries, while it's dilute and in equilibrium with the perfect crystal. A strongly bound one soon fills its sites, and then gains less. Another defect may carry more.", "easiest_direction_less_the_perfect_crystal_eV": {"r²SCAN": -0.32, "PBEsol": -0.27, "RPBE": -0.37}, "agreement": "The methods agree on the sign. In r²SCAN, PBEsol and RPBE that flux has a lower activation energy along the boundary. They span 0.10 eV, or 27% of the largest."}, "log10_rates": {"about": "The common logarithm of (kT/h) exp(−E/kT), per second, with that migration barrier as E. The prefactor is assumed, and entropies and correlation are left out, so it may be off by a few powers of ten. It's for a defect that is already there.", "at_100_C": {"easiest direction": {"r²SCAN": -16.1, "PBEsol": -16.6, "RPBE": -12.6, "spread": 4.0}, "perfect crystal": {"r²SCAN": -23.6, "PBEsol": -22.0, "RPBE": -18.6, "spread": 5.0}}, "at_400_C": {"easiest direction": {"r²SCAN": -2.9, "PBEsol": -3.2, "RPBE": -1.0, "spread": 2.2}, "perfect crystal": {"r²SCAN": -7.1, "PBEsol": -6.2, "RPBE": -4.3, "spread": 2.8}}}}, "structures": {"of": "the Co interstitial, at the boundary, relaxed in r²SCAN", "cell_A": [[9.3966, 6.233, 0.0], [-5.638, 6.233, 0.0], [0.0, 0.0, 24.167]], "boundary_at_z_A": 12.08, "symbols": "Si Si Si Si Si Si Si Si Si Si Si Si Si Si Si Si Si Si Si Si Co Co Co Co Co Co Si Si Si Si Si Si Si Si Si Si Si Si Si Si Si Si Si Si Si Si Si Si Si Si Si Si Si Si Si Si Si Si Si Si Si Si Si Si Si Si Si Si Si Si Si Si Si Si Si Si Si Si Si Si Si Si Si Si Si Si Si Si Si Si Si Si Si Si Si Si Si Si Si Si Si Si Si Si Si Si Si Si Si Si Si Si Si Si Si Si Si Si Si Si Si Si Si Si Si Si Co Co Co Co Co Co Co Co Co Co Co Co Co Co Co Co Co Co Co Co Co Co Co Co Co Co Co Co Co Co Co Co Co Co Co Co Co Co Co Co Co Co Co Co Co Co Co Co Co Co Co Co Co Co Co", "lowest_form_A": [[5.77, 3.02, 0.04], [1.75, 3.0, 0.04], [3.74, 4.72, 1.1], [7.53, 4.78, 1.14], [3.75, 0.21, 1.38], [7.53, 0.15, 1.49], [1.9, 6.19, 22.57], [3.75, 0.09, 22.69], [7.52, 4.69, 23.04], [3.75, 4.53, 23.04], [7.65, 9.26, 0.04], [3.63, 9.23, 0.04], [5.62, 10.95, 1.1], [9.41, 11.02, 1.14], [5.63, 6.44, 1.38], [9.41, 6.39, 1.49], [3.78, 12.42, 22.57], [5.63, 6.33, 22.69], [9.4, 10.92, 23.04], [5.63, 10.76, 23.04], [7.51, 2.23, 22.85], [1.81, 0.6, 24.09], [5.7, 0.65, 24.14], [9.39, 8.46, 22.85], [3.69, 6.83, 24.09], [7.58, 6.89, 24.14], [5.64, 1.8, 2.28], [1.88, 1.77, 2.29], [3.77, 3.49, 3.27], [7.5, 3.49, 3.28], [1.88, 5.2, 4.05], [5.64, 5.2, 4.05], [1.89, 0.66, 4.74], [5.63, 0.66, 4.72], [3.76, 2.33, 5.55], [7.52, 2.33, 5.55], [1.88, 4.07, 6.44], [5.63, 4.06, 6.42], [3.75, 5.74, 7.24], [7.51, 5.74, 7.23], [7.52, 1.2, 7.96], [3.77, 1.2, 7.95], [1.88, 2.91, 8.74], [5.65, 2.86, 8.68], [7.52, 4.62, 9.59], [3.69, 4.61, 9.68], [7.53, -0.09, 10.61], [5.64, 6.28, 10.48], [1.88, 1.73, 10.96], [5.66, 1.58, 10.96], [3.9, 3.23, 12.13], [7.53, 3.25, 12.14], [5.63, 1.46, 13.22], [1.88, 1.52, 13.19], [5.65, 6.06, 13.58], [1.89, 6.02, 13.48], [3.76, 4.45, 14.39], [7.52, 4.42, 14.41], [5.65, 2.74, 15.38], [1.88, 2.75, 15.37], [7.52, 1.03, 16.14], [3.76, 1.04, 16.14], [7.52, 5.59, 16.82], [3.76, 5.58, 16.84], [5.63, 3.91, 17.65], [1.88, 3.91, 17.64], [7.52, 2.18, 18.52], [3.76, 2.18, 18.53], [5.64, 0.5, 19.34], [1.87, 0.5, 19.34], [1.87, 5.05, 20.04], [5.64, 5.05, 20.04], [7.51, 3.38, 20.76], [3.76, 3.34, 20.83], [1.95, 1.62, 21.77], [5.56, 1.64, 21.78], [7.52, 8.03, 2.28], [3.76, 8.0, 2.28], [5.65, 9.72, 3.27], [9.39, 9.73, 3.29], [3.76, 11.43, 4.04], [7.52, 11.44, 4.05], [3.76, 6.89, 4.73], [7.51, 6.89, 4.72], [5.64, 8.56, 5.54], [9.4, 8.57, 5.56], [3.76, 10.3, 6.42], [7.52, 10.29, 6.42], [5.65, 11.98, 7.22], [9.4, 11.98, 7.24], [9.39, 7.44, 7.95], [5.64, 7.43, 7.95], [3.76, 9.1, 8.68], [7.51, 9.11, 8.68], [9.46, 10.86, 9.69], [5.64, 10.88, 9.59], [9.41, 6.29, 10.5], [7.5, 12.53, 10.5], [3.76, 7.84, 10.98], [7.5, 7.82, 10.97], [5.63, 9.52, 12.14], [9.26, 9.47, 12.13], [7.52, 7.69, 13.22], [3.78, 7.69, 13.22], [7.49, 12.31, 13.56], [3.77, 12.3, 13.54], [5.64, 10.68, 14.41], [9.4, 10.69, 14.39], [7.52, 8.98, 15.38], [3.76, 8.97, 15.37], [9.4, 7.27, 16.14], [5.64, 7.27, 16.14], [9.4, 11.82, 16.81], [5.64, 11.81, 16.84], [7.51, 10.14, 17.65], [3.76, 10.14, 17.64], [9.4, 8.42, 18.52], [5.64, 8.41, 18.53], [7.52, 6.74, 19.34], [3.75, 6.73, 19.34], [3.76, 11.28, 20.04], [7.53, 11.28, 20.04], [9.39, 9.62, 20.76], [5.64, 9.58, 20.83], [3.83, 7.86, 21.77], [7.44, 7.88, 21.78], [5.64, 4.11, 2.03], [1.87, 4.05, 2.05], [3.76, 1.21, 3.45], [7.52, 1.22, 3.48], [3.76, 4.64, 5.25], [7.51, 4.64, 5.25], [1.88, 1.77, 6.77], [5.64, 1.76, 6.73], [5.62, 5.18, 8.49], [1.88, 5.19, 8.51], [7.53, 2.31, 10.02], [3.79, 2.33, 10.0], [-1.89, 4.03, 10.79], [7.51, 5.58, 12.09], [3.83, 5.59, 12.04], [3.76, 2.17, 14.14], [7.52, 2.12, 14.12], [5.64, 5.01, 15.58], [1.88, 5.02, 15.55], [5.64, 1.6, 17.35], [1.88, 1.6, 17.34], [7.52, 4.49, 18.82], [3.76, 4.48, 18.86], [3.76, 1.05, 20.6], [7.52, 1.06, 20.59], [1.85, 3.91, 22.08], [5.66, 3.96, 22.1], [7.52, 10.34, 2.03], [3.75, 10.28, 2.05], [5.64, 7.44, 3.45], [9.4, 7.45, 3.48], [5.64, 10.87, 5.24], [9.4, 10.87, 5.26], [3.76, 7.99, 6.74], [7.51, 7.99, 6.74], [7.53, 11.42, 8.49], [3.76, 11.42, 8.48], [9.36, 8.56, 10.01], [5.63, 8.58, 10.01], [3.76, 10.26, 10.8], [9.34, 11.84, 12.05], [5.63, 11.87, 12.02], [5.64, 8.4, 14.13], [9.39, 8.4, 14.13], [7.51, 11.26, 15.57], [3.76, 11.25, 15.56], [7.52, 7.84, 17.34], [3.76, 7.84, 17.35], [9.4, 10.73, 18.81], [5.64, 10.71, 18.86], [5.64, 7.29, 20.6], [9.4, 7.3, 20.59], [3.73, 10.14, 22.08], [7.54, 10.19, 22.1], [5.65, 4.0, 10.78]], "top_of_the_easiest_route_A": [[5.77, 3.02, 0.04], [1.75, 3.0, 0.04], [3.74, 4.72, 1.1], [7.53, 4.78, 1.14], [3.75, 0.21, 1.38], [7.53, 0.15, 1.49], [1.9, 6.19, 22.57], [3.75, 0.09, 22.69], [7.52, 4.69, 23.04], [3.75, 4.53, 23.04], [7.65, 9.26, 0.04], [3.63, 9.23, 0.04], [5.62, 10.95, 1.1], [9.41, 11.02, 1.14], [5.63, 6.44, 1.38], [9.41, 6.39, 1.49], [3.78, 12.42, 22.57], [5.63, 6.33, 22.69], [9.4, 10.92, 23.04], [5.63, 10.76, 23.04], [7.51, 2.23, 22.85], [1.81, 0.6, 24.09], [5.7, 0.65, 24.14], [9.39, 8.46, 22.85], [3.69, 6.83, 24.09], [7.58, 6.89, 24.14], [5.64, 1.8, 2.28], [1.88, 1.77, 2.28], [3.77, 3.49, 3.26], [7.51, 3.49, 3.28], [1.88, 5.2, 4.04], [5.64, 5.21, 4.04], [1.88, 0.66, 4.73], [5.63, 0.66, 4.73], [3.76, 2.33, 5.53], [7.52, 2.34, 5.54], [1.88, 4.05, 6.4], [5.63, 4.06, 6.4], [3.75, 5.75, 7.21], [7.52, 5.75, 7.21], [7.52, 1.21, 7.93], [3.76, 1.19, 7.91], [1.89, 2.91, 8.72], [5.62, 2.92, 8.71], [7.46, 4.61, 9.59], [3.75, 4.57, 9.72], [7.41, 0.05, 10.37], [5.75, 6.29, 10.37], [1.87, 1.66, 10.92], [5.65, 1.7, 10.93], [3.74, 3.15, 12.08], [7.46, 3.34, 12.11], [5.61, 1.56, 13.18], [1.88, 1.52, 13.18], [5.81, 6.15, 13.75], [1.71, 6.15, 13.74], [3.76, 4.44, 14.4], [7.55, 4.45, 14.46], [5.63, 2.76, 15.38], [1.89, 2.76, 15.39], [7.52, 1.07, 16.16], [3.75, 1.05, 16.17], [7.54, 5.61, 16.85], [3.76, 5.6, 16.87], [5.63, 3.91, 17.69], [1.88, 3.91, 17.68], [7.52, 2.19, 18.53], [3.76, 2.19, 18.55], [5.64, 0.51, 19.35], [1.87, 0.51, 19.35], [1.87, 5.06, 20.05], [5.65, 5.06, 20.05], [7.51, 3.38, 20.77], [3.76, 3.34, 20.84], [1.95, 1.62, 21.77], [5.56, 1.64, 21.79], [7.52, 8.03, 2.28], [3.76, 8.0, 2.28], [5.65, 9.72, 3.26], [9.38, 9.72, 3.28], [3.76, 11.43, 4.03], [7.52, 11.44, 4.04], [3.76, 6.89, 4.72], [7.51, 6.89, 4.72], [5.64, 8.56, 5.53], [9.4, 8.57, 5.54], [3.76, 10.31, 6.41], [7.52, 10.3, 6.41], [5.64, 11.98, 7.22], [9.4, 11.98, 7.21], [9.4, 7.44, 7.94], [5.63, 7.45, 7.93], [3.76, 9.12, 8.67], [7.51, 9.12, 8.67], [9.45, 10.84, 9.6], [5.64, 10.9, 9.6], [9.38, 6.3, 10.5], [7.54, 12.51, 10.52], [3.76, 7.86, 11.0], [7.52, 7.87, 10.97], [5.61, 9.54, 12.14], [9.47, 9.56, 12.11], [7.55, 7.79, 13.21], [3.75, 7.54, 13.2], [7.52, 12.3, 13.52], [3.76, 12.33, 13.56], [5.63, 10.7, 14.4], [9.38, 10.69, 14.45], [7.51, 9.01, 15.38], [3.76, 9.0, 15.36], [9.41, 7.3, 16.13], [5.64, 7.3, 16.17], [9.38, 11.84, 16.85], [5.64, 11.83, 16.86], [7.51, 10.16, 17.66], [3.77, 10.16, 17.65], [9.4, 8.43, 18.53], [5.64, 8.42, 18.54], [7.52, 6.75, 19.34], [3.75, 6.74, 19.34], [3.76, 11.29, 20.05], [7.52, 11.29, 20.06], [9.39, 9.62, 20.77], [5.64, 9.58, 20.84], [3.83, 7.86, 21.77], [7.44, 7.88, 21.79], [5.64, 4.11, 2.03], [1.87, 4.05, 2.05], [3.76, 1.21, 3.45], [7.52, 1.22, 3.47], [3.76, 4.64, 5.22], [7.52, 4.64, 5.24], [1.88, 1.76, 6.74], [5.64, 1.77, 6.74], [5.62, 5.19, 8.44], [1.89, 5.19, 8.44], [7.55, 2.34, 9.99], [3.76, 2.26, 9.95], [-0.01, 5.66, 12.03], [7.54, 5.66, 12.07], [2.73, 5.25, 12.06], [3.75, 2.13, 14.16], [7.52, 2.19, 14.12], [5.65, 5.03, 15.65], [1.87, 5.04, 15.65], [5.63, 1.62, 17.35], [1.88, 1.62, 17.36], [7.53, 4.5, 18.84], [3.76, 4.49, 18.88], [3.76, 1.06, 20.6], [7.52, 1.07, 20.6], [1.85, 3.91, 22.09], [5.66, 3.96, 22.1], [7.52, 10.34, 2.03], [3.75, 10.28, 2.05], [5.64, 7.45, 3.44], [9.4, 7.45, 3.48], [5.64, 10.87, 5.23], [9.39, 10.87, 5.24], [3.76, 8.0, 6.72], [7.51, 8.0, 6.73], [7.53, 11.42, 8.48], [3.75, 11.44, 8.48], [9.37, 8.58, 9.99], [5.62, 8.6, 10.0], [3.74, 10.27, 10.78], [7.52, 10.26, 10.79], [5.62, 11.88, 12.03], [5.63, 8.41, 14.13], [9.41, 8.45, 14.13], [7.5, 11.28, 15.57], [3.78, 11.29, 15.58], [7.52, 7.86, 17.34], [3.76, 7.86, 17.35], [9.39, 10.73, 18.84], [5.64, 10.72, 18.87], [5.64, 7.29, 20.6], [9.4, 7.3, 20.6], [3.73, 10.14, 22.09], [7.54, 10.19, 22.1], [4.84, 5.22, 12.05]]}, "notes_on_the_results": {"doubts": ["For the Co interstitial, at the boundary: its route along [33-2] passes a form with an atom on another element's site, and such routes weren't sought systematically.", "For the Co interstitial, at the boundary: its highest hop along [33-2] moves 3 atoms at once, by 6.8 Å in all, in a cell only 8.4 Å wide, so its barrier may depend on that width."]}, "run_times": ["search for forms and paths on the learned potential PET-OMAT (181 atoms): 5,259 s on 16 vCPUs (AMD EPYC).", "r²SCAN relaxations of forms, paths and saddles in the DFT code, 73 runs (97 to 181 atoms): 162 to 7,164 s each on 8 vCPUs (AMD EPYC, AMD EPYC 9755, Intel Xeon).", "search for forms and paths on the learned potential PET-OMAT, 12 runs (97 to 181 atoms): 3 to 1,840 s each on 8 vCPUs (AMD EPYC, Intel Xeon).", "r²SCAN single point, with a search for lower electronic states, in the DFT code, 16 runs (181 atoms): 906 to 3,685 s each on 16 vCPUs (AMD EPYC, Intel Xeon).", "r²SCAN single point, with a search for lower electronic states, in the DFT code, in which at least one calculation stopped for want of memory, 7 runs (181 atoms): 1,495 to 6,330 s each on 16 vCPUs (AMD EPYC, Intel Xeon).", "r²SCAN single point, with a search for lower electronic states, in the DFT code, 8 runs (180 to 181 atoms): 63 to 155 s each on one H100.", "PBEsol stresses of the perfect crystal, for its lattice, in the DFT code (3 atoms): 6 s on 16 vCPUs (AMD EPYC).", "PBEsol single point, with a search for lower electronic states, in the DFT code, 6 runs (180 to 181 atoms): 24 to 33 s each on one H100.", "RPBE stresses of the perfect crystal, for its lattice, in the DFT code (3 atoms): 6 s on 16 vCPUs (AMD EPYC).", "RPBE single point, with a search for lower electronic states, in the DFT code, 5 runs (181 atoms): 26 to 39 s each on one H100.", "RPBE single point, with a search for lower electronic states, in the DFT code (180 atoms): 26 s on one H200.", "r²SCAN single point, with a search for lower electronic states, in the DFT code, 10 runs (96 to 97 atoms): 340 to 845 s each on 8 vCPUs (AMD EPYC, Intel Xeon).", "PBEsol single point, with a search for lower electronic states, in the DFT code, 3 runs (96 to 97 atoms): 149 to 194 s each on 8 vCPUs (AMD EPYC).", "RPBE single point, with a search for lower electronic states, in the DFT code, 3 runs (96 to 97 atoms): 137 to 247 s each on 8 vCPUs (AMD EPYC)."]}